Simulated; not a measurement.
{"series": "Re clusters on bare RuO₂(110)", "what_changes": "the number of atoms", "about": "These values are gathered from the members' own records, and the series may have further members that aren't given here. A pair of members is compared in the methods that have both. The methods disagree on it if two put it in opposite orders, each by more than any stated margin, and it's otherwise too close to tell if one is within that margin. Signs are counted likewise. A percentage is null where the mean size is within the margin. Agreement between methods doesn't show that they're right.", "quantities": [{"quantity": "energy per atom over the bulk metal, in eV", "methods_and_checks": ["Slab DFT in our DFT code, on the lowest flat and heaped clusters that a search with learned potentials and DFT found. Each semilocal method relaxed those, and any hybrid's or VASP's values are single points. A positive binding is a gain. One that breaks or much stretches a bond of the slab counts as reacted, and is used only where no other was found, or where most clusters react. A cluster is heaped if an atom sits on top of others, or stands over 1.2 Å above one and clearly further from the slab, so an upright one counts. Any other is called flat, and can be tilted, puckered or even three-dimensional. Either may be a saddle. This method missed our own marks against measurements. In r²SCAN+rVV10, dimers' binding on metals had a median error of 47% (0.09 eV; always guessing the measured median gives 34%), too strong in 6 of 14, with the right sign in 10 of 11 changes over 0.1 eV. Lone atoms' binding, nearly all on metals, had a median error of 26% (0.53 eV; always guessing the measured median gives 15%), too strong in 21 of 26, with the right sign in 48 of 62 changes over 0.1 eV. Whether the flat cluster of six is the lower gave the observed wetting in 50 of 59 pairs, and wrongly said 'wets' in 9 and 'does not wet' in 0, while guessing that metals alone are wetted gets 50. No nitride, silica or passivated face was among these. The search can miss a form's lowest cluster, and the slab, its mesh or a sheet's cell can be too small. A search of twice the effort from another seed, on 25 random pairs whose surface mostly stays intact, ended over 0.1 eV lower for 8 of 129 structures and as much higher for 1 (by at most 1.2 eV, or 11% of that one's binding against free atoms). It found 6 forms that the first hadn't, and missed 3. With a denser mesh (and a metal one layer thicker) or a wider sheet, the binding per atom of 12 clusters of four against free atoms moved by at most 0.09 eV (2%). Heaped less flat moved by at most 0.11 eV (10% of its mean size), but for one case whose new search missed the lowest heap, by 2.0 eV."], "members": [{"member": "2 atoms", "note": "The surface reacts, and a lower structure may well have been missed.", "PBEsol": 0.89, "r²SCAN+rVV10": 0.99, "RPBE": 0.6}, {"member": "3 atoms", "note": "The surface reacts, and a lower structure may well have been missed.", "PBEsol": 0.69, "r²SCAN+rVV10": 0.88, "RPBE": 0.34}], "agreement": {"margin": 0.04, "all methods": {"on_each_member's_sign": {"agree": 2, "disagree": 0}, "on_each_pair's_order": {"agree": 1, "disagree": 0}}, "r²SCAN+rVV10 against PBEsol": {"on_each_member's_sign": {"agree": 2, "disagree": 0}, "on_each_pair's_order": {"agree": 1, "disagree": 0}, "mean_difference": 0.145, "mean_absolute_difference_as_percent_of_the_mean_size": 18.4, "mean_absolute_difference_in_changes_between_members_as_percent_of_their_mean_size": 45.0}, "RPBE against PBEsol": {"on_each_member's_sign": {"agree": 2, "disagree": 0}, "on_each_pair's_order": {"agree": 1, "disagree": 0}, "mean_difference": -0.32, "mean_absolute_difference_as_percent_of_the_mean_size": 40.5, "mean_absolute_difference_in_changes_between_members_as_percent_of_their_mean_size": 30.0}}}]}